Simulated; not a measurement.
{"formula": "Zr6PdIn2", "space_group": "P-62m", "property": "magnetic ground state among collinear orders", "method": {"name": "r²SCAN", "program": "dft", "known_error": "On metals with no moment on V to Ni or in an f shell in our tests, it told rightly whether a magnet has a net moment or is an antiferromagnet in 4 of 7, gave moments to 7 of 18 that have no magnetic order, and made weak magnets' moments several times too large. Its competing phases and elements may have used any of our builds. Put on one zero, their energies agreed within 0.13 meV per atom in nine of ten, but about one magnetic run in fifty ended in another state."}, "notes": ["The moments are spins alone, and a site's is that within a sphere whose radius is about 0.4 of its atom's shortest bond.", "A label such as Zr1 counts that element's sites, in the structure's order."], "caution": "Some of these results are doubtful; see the notes after them.", "structure": {"cell": {"a": 8.184, "c": 3.45}, "sites": [["Zr", "3f", 0.3965, 0, 0], ["Zr", "3g", 0.7422, 0, 0.5], ["Pd", "1a", 0, 0, 0], ["In", "2d", "1/3", "2/3", 0.5]], "relaxed_in": "r²SCAN", "starting_structure": "a guess, made by putting other elements into a known structure and scaling its cell"}, "values": {"magnetic_order": "antiferromagnetic", "kind_of_order_is_decided_in_this_method": true, "net_moment_μB_per_formula_unit": 0.0, "site_moments_μB": {"Zr1": [0.39, -0.39, 0.24, -0.24]}, "list_of_orders": [{"order": "the ground state's order (spins opposed in all of the Zr1–Zr1 pairs at 3.45 Å)", "energy_meV_per_magnetic_atom": -3.2}, {"order": "no moments", "energy_meV_per_magnetic_atom": 0}]}, "ground_state": {"method": "r²SCAN", "program": "dft", "energy_above_hull_meV_per_atom": 37}, "notes_on_the_results": {"notes": ["By their coarse meshes of k-points, the list's energies can be several meV off.", "Spins are opposed in all of the Zr1–Zr1 pairs at 3.45 Å and in 2/3 at 4.35 Å. DFT often gives a metal weak moments that the real one lacks, so this one's may not be real.", "This is the lowest state found from 12 collinear starts. The list's distances and energies, per magnetic atom, are from rougher runs with fewer k-points, on the structure relaxed from parallel spins. With the two compared states relaxed and with the full k-points, this state lies 4.1 meV per magnetic atom below the state without moments. The atoms that count as magnetic here are half of the Zr."]}}